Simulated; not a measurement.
{"material": "P-4m2 AlGaAs₂(100) [zincblende (110)] on Cmce BaB₂Se₆(001)", "family": "junctions of semiconductors and insulators", "design": {"substrate": "BaB2Se6", "film": "AlGaAs2", "fit": 1}, "method": "One abrupt interface between two stoichiometric slabs in vacuum, at 0 K, with the film strained to the substrate. Indices are on the axes of each space group's standard setting. Each crystal was relaxed beforehand in r²SCAN+rVV10 in VASP. The learned potential PET-MAD ranked its faces and endings, and with D3 chose the arrangement, and but for magnetic metals and some other magnets set the film's thinning and inner displacements and each slab's far face, which DFT holds as they are. r²SCAN+rVV10 in our DFT code (PAW, 480 eV, dipole correction) relaxed up to 6 Å on each side of the interface, and the same atoms of each slab alone, for up to three pairs of endings. The values are those of the pair with the highest work of separation less the cost of its two cuts, which is the potential's less what the bare slabs gain in DFT. Band edges are those of the unstrained bulk crystals in HSE06, plus any spin–orbit shift from r²SCAN in VASP, lined up by the atoms' potentials in each slab's middle, and followed to the interface along any field there.", "check_against_measurements": {"summary": "The valence offsets were compared with published measurements on 103 pairs, whatever face was measured, and the conduction offsets on 40, many of them derived from measured gaps. They were 0.91 and 0.93 eV off (root mean square). Half of the valence offsets were within 0.38 eV, but 19 missed by over 1 eV, and the worst by 3.9 eV. Sorted afterwards, those with a face that is said to be made neutral by a partly filled plane, or with a warning of a field, did no better than predicting no change, and those with a gap of over 6 eV were about 1.2 eV off. The work and the dipole are unchecked. About a fifth of the library was added after this comparison: most of its magnets, ordered alloys and semimetals, every crystal of over 24 atoms, and those with Pr, Nd or a noble gas.", "properties": {"valence offset": {"bar": "missed, with a mean error in a change of 0.92 eV, against a bar of 0.35 and 1.76 for predicting no change", "least_change_taken_as_resolved": "0.95 eV"}, "conduction offset": {"bar": "missed, with a mean error in a change of 0.70 eV, against a bar of 0.35 and 1.42 for predicting no change", "least_change_taken_as_resolved": "0.95 eV"}}}, "warnings": ["Under this face, AlGaAs₂'s ordered cell has planes with unlike shares of Ga and Al, where a random alloy's are alike. So its bare levels and the values belong to this ordering and ending, and needn't be the alloy's.", "AlGaAs₂ is a small ordered cell, which stands for a crystal whose mixed atoms are usually disordered. Its gap and band edges may differ from a random one's by a few tenths of an eV.", "Nothing tests how far the two crystals would react in time, or whether this interface could be grown. Other faces, endings or oxygen contents can give very different values."], "caution": "Some of these results are doubtful; see the notes after them.", "substrate": {"formula": "BaB2Se6", "space_group": "Cmce", "lattice_lengths_A": [11.283, 7.697, 10.299], "face": "(001)", "cells_in_the_ending": 1, "outer_planes_before_relaxing": "Se, Se₂ at 0.5 Å, BaB₂ at 1.4 Å, Se₂ at 2.4 Å", "on_the_relaxed_bare_face": "each element's outermost atom lies at a depth of 0.0 Å for Se, 1.4 Å for B and 1.7 Å for Ba", "hse06_gap_eV": 2.59, "r2scan_rvv10_gap_without_spin_orbit_coupling_eV": 1.95, "spin_orbit_coupling_included": true, "bare_ionisation_energy_eV": 6.03, "bare_electron_affinity_eV": 3.44}, "film": {"formula": "AlGaAs2", "space_group": "P-4m2", "lattice_lengths_A": [3.996, 3.996, 5.672], "face": "(100)", "cells_in_the_ending": 1, "outer_planes_before_relaxing": "AlAs, GaAs at 2.0 Å", "on_the_relaxed_bare_face": "each element's outermost atom lies at a depth of 0.0 Å for As, 0.7 Å for Al and 2.2 Å for Ga", "note": "The lattice lengths are the unstrained crystal's, and the bare levels the strained film's.", "hse06_gap_eV": 1.75, "r2scan_rvv10_gap_without_spin_orbit_coupling_eV": 1.46, "spin_orbit_coupling_included": true, "bare_ionisation_energy_eV": 5.32, "bare_electron_affinity_eV": 3.57}, "fit": "2 cells of AlGaAs₂(100) on 1 of BaB₂Se₆(001), with [011] along [1-10], in 43.4 Å² and 84 atoms; the film is strained by −0.5% and −3.7% in the plane and +1.0% along its normal", "values": {"valence_offset_eV": -0.1, "conduction_offset_eV": -0.94, "work_of_separation_J_per_m2": 0.41, "shortest_distance_across_A": 2.36, "interface_dipole_eV": -0.82, "alignment": "between types I and II, as the two valence edges are nearly level"}, "standard_errors": {}, "definitions": {"valence_offset_eV": "The film's valence edge less the substrate's.", "conduction_offset_eV": "The film's conduction edge less the substrate's.", "work_of_separation_J_per_m2": "The energy to part the interface into two relaxed slabs, with the film still strained.", "shortest_distance_across_A": "The shortest distance between an atom of the substrate and one of the film.", "interface_dipole_eV": "How far joining raises the film's levels against the substrate's, from where a common vacuum level puts them."}, "search": ["the learned potential PET-MAD, with D3's dispersion, relaxed 30 placings of 2 pairs of endings, and has a work of separation of 0.41 J/m² for this one", "BaB₂Se₆ ends, before relaxing and in one cell of its face, in Se, Se₂ at 0.5 Å, BaB₂ at 1.4 Å, Se₂ at 2.4 Å", "AlGaAs₂ ends, before relaxing and in one cell of its face, in AlAs, GaAs at 2.0 Å", "AlGaAs₂'s indices are on its ordered cell's axes, and its (100) is the (110) face of its parent zincblende"], "other_endings": ["in the same DFT with AlGaAs₂ ending in GaAs, AlAs at 2.0 Å, which ranks 0.18 J/m² behind: valence offset +0.60 eV, conduction offset −0.24 eV, dipole +0.00 eV and work of separation 0.23 J/m², with a bare ionisation energy of 5.44 eV for AlGaAs₂ and As–Se nearest across (its joined cell's furthest atom, of Ga, moved 0.62 Å)"], "bonding": "shortest distance across 2.36 Å (As–Se, the film's atom first); contacts within 1.17 times their covalent radii and 0.7 Å of both atoms' shortest: As–Se 2.3 per nm² at 2.36 Å, Al–Se 4.6 per nm² at 2.37–2.68 Å, As–Ba 2.3 per nm² at 3.43 Å", "structure": {"cell_A": [[6.829, 0.0, 0.0], [2.492, 6.359, 0.0], [0.0, 0.0, 56.0]], "symbols": "Se Se Se Ba B B Se Se Se Se Se Se Ba B B Se Se Se Se Se Se Ba B B Se Se Se Se Se Se Ba B B Se Se Se Ga As Al As Ga As Al As Ga As Al As Ga As Al As Ga As Al As Ga As Al As Ga As Al As Ga As Al As Ga As Al As Ga As Al As Ga As Al As Ga As Al As", "substrate_atoms": 36, "positions_from_the_learned_potential_A": [[4.14, 3.94, 6.54], [3.72, 0.76, 6.9], [7.25, 3.17, 6.9], [6.81, 0.02, 8.27], [5.67, 3.95, 7.91], [3.57, 2.52, 7.91], [5.94, 5.74, 8.83], [1.8, 2.91, 8.83], [4.98, 2.71, 9.44], [2.93, 5.71, 11.67], [1.15, 2.51, 12.13], [6.57, 6.2, 12.13], [4.66, 3.18, 13.1], [8.26, 5.64, 13.1], [1.06, 0.72, 13.1], [8.17, 3.85, 14.08], [2.75, 0.15, 14.08], [6.39, 0.64, 14.54], [4.22, 3.82, 16.82], [3.51, 0.67, 17.28], [7.41, 3.33, 17.28], [0.0, 0.0, 18.25], [5.72, 3.9, 18.25], [3.6, 2.46, 18.25], [5.81, 5.69, 19.23], [1.91, 3.02, 19.23], [5.1, 2.54, 19.69], [2.74, 0.16, 22.42], [3.02, 3.0, 22.94], [8.75, 6.06, 21.72], [6.75, 3.87, 23.57], [3.39, 5.93, 22.84], [3.2, 1.35, 24.1], [3.47, 4.74, 24.57], [5.11, 1.26, 24.78], [1.6, 1.19, 25.39], [0.93, 0.8, 48.74], [5.68, 1.72, 49.46], [4.71, 1.06, 47.3], [2.42, 1.83, 47.16], [1.27, 1.03, 45.15], [5.8, 1.8, 45.2], [4.7, 1.04, 43.16], [2.42, 1.82, 43.16], [1.29, 1.03, 41.14], [5.84, 1.8, 41.14], [4.7, 1.04, 39.12], [2.42, 1.82, 39.12], [1.29, 1.03, 37.1], [5.84, 1.8, 37.1], [4.7, 1.04, 35.08], [2.42, 1.82, 35.08], [1.29, 1.03, 33.06], [5.84, 1.8, 33.06], [4.72, 1.01, 31.05], [2.47, 1.85, 31.11], [1.3, 1.06, 29.18], [5.85, 1.75, 29.03], [4.72, 0.83, 27.07], [2.61, 2.0, 27.35], [5.59, 3.98, 48.74], [3.51, 4.9, 49.46], [2.54, 4.24, 47.3], [7.08, 5.01, 47.16], [5.93, 4.21, 45.15], [3.63, 4.98, 45.2], [2.53, 4.22, 43.16], [7.08, 5.0, 43.16], [5.95, 4.21, 41.14], [3.67, 4.98, 41.14], [2.53, 4.22, 39.12], [7.08, 5.0, 39.12], [5.95, 4.21, 37.1], [3.67, 4.98, 37.1], [2.53, 4.22, 35.08], [7.08, 5.0, 35.08], [5.95, 4.21, 33.06], [3.67, 4.98, 33.06], [2.55, 4.26, 31.02], [7.07, 4.96, 31.03], [5.98, 4.16, 28.98], [3.7, 5.03, 28.98], [2.36, 4.39, 27.02], [6.86, 4.84, 26.85]], "relaxed_positions_A": [[4.14, 3.94, 6.54], [3.72, 0.76, 6.9], [7.25, 3.17, 6.9], [6.81, 0.02, 8.27], [5.67, 3.95, 7.91], [3.57, 2.52, 7.91], [5.94, 5.74, 8.83], [1.8, 2.91, 8.83], [4.98, 2.71, 9.44], [2.93, 5.71, 11.67], [1.15, 2.51, 12.13], [6.57, 6.2, 12.13], [4.66, 3.18, 13.1], [8.26, 5.64, 13.1], [1.06, 0.72, 13.1], [8.17, 3.85, 14.08], [2.75, 0.15, 14.08], [6.39, 0.64, 14.54], [4.22, 3.82, 16.82], [3.51, 0.67, 17.28], [7.41, 3.33, 17.28], [0.0, 0.0, 18.25], [5.72, 3.9, 18.25], [3.6, 2.46, 18.25], [5.81, 5.69, 19.23], [1.91, 3.02, 19.23], [5.1, 2.54, 19.69], [2.72, 0.17, 22.42], [3.02, 3.0, 22.96], [8.73, 6.04, 21.74], [6.72, 3.86, 23.55], [3.38, 5.94, 22.85], [3.19, 1.34, 24.1], [3.51, 4.74, 24.62], [5.1, 1.23, 24.77], [1.59, 1.22, 25.4], [0.93, 0.8, 48.75], [5.69, 1.72, 49.48], [4.72, 1.06, 47.31], [2.43, 1.83, 47.17], [1.27, 1.03, 45.16], [5.81, 1.8, 45.21], [4.71, 1.04, 43.17], [2.43, 1.82, 43.17], [1.3, 1.03, 41.15], [5.85, 1.8, 41.15], [4.71, 1.04, 39.13], [2.43, 1.82, 39.13], [1.3, 1.03, 37.12], [5.85, 1.8, 37.12], [4.71, 1.04, 35.1], [2.43, 1.82, 35.1], [1.3, 1.03, 33.08], [5.85, 1.8, 33.08], [4.72, 1.0, 31.06], [2.47, 1.85, 31.12], [1.3, 1.06, 29.18], [5.84, 1.75, 29.03], [4.7, 0.82, 27.07], [2.62, 2.01, 27.37], [5.59, 3.98, 48.75], [3.52, 4.9, 49.48], [2.55, 4.24, 47.31], [7.09, 5.01, 47.17], [5.93, 4.21, 45.16], [3.64, 4.98, 45.21], [2.54, 4.22, 43.17], [7.09, 5.0, 43.17], [5.96, 4.21, 41.15], [3.68, 4.98, 41.15], [2.54, 4.22, 39.13], [7.09, 5.0, 39.13], [5.96, 4.21, 37.12], [3.68, 4.98, 37.12], [2.54, 4.22, 35.1], [7.09, 5.0, 35.1], [5.96, 4.21, 33.08], [3.68, 4.98, 33.08], [2.55, 4.26, 31.02], [7.07, 4.96, 31.04], [5.98, 4.16, 28.98], [3.7, 5.03, 28.98], [2.36, 4.4, 27.01], [6.85, 4.82, 26.85]], "largest_force_eV_per_A": 0.055}, "notes_on_the_results": {"warnings": ["The joined cell has rearranged, moving an atom of Se in BaB₂Se₆ by 2.6 Å, and another search could end elsewhere.", "The crystals have begun to react or mix, and the values include that. These atoms have lost at least half of their shortest bonds to their own crystal, and are bonded to the other: 1 Se of BaB₂Se₆ (from B to As)."]}, "run_times": ["structure search with the learned potential PET-MAD and D3 (84 atoms): 275 s on 16 vCPUs (AMD EPYC).", "r²SCAN+rVV10 potentials and edges of a bulk crystal in our DFT code, 2 runs (4 to 18 atoms): 7 s each on 16 vCPUs (AMD EPYC, Intel Xeon).", "HSE06 band edges of a bulk crystal in our DFT code, 2 runs (4 to 18 atoms): 9 to 23 s each on 16 vCPUs (AMD EPYC, Intel Xeon).", "r²SCAN+rVV10 relaxation of a slab in our DFT code, 5 runs (36 to 84 atoms): 79 to 300 s each on 16 vCPUs (AMD EPYC, Intel Xeon).", "r²SCAN+rVV10 single point of a slab in our DFT code, 5 runs (36 to 84 atoms): 38 to 119 s each on 16 vCPUs (AMD EPYC, Intel Xeon)."]}